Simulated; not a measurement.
{"series": "Pairs of N on a site of O with a defect between the sites in monoclinic HfO2, at the charge +2", "what_changes": "the partner", "about": "These values are gathered from the members' own records, and the series may have further members that aren't given here. A pair of members is compared in the methods that have both. The methods disagree on it if two put it in opposite orders, each by more than any stated margin, and it's otherwise too close to tell if one is within that margin. Signs are counted likewise. A percentage is null where the mean size is within the margin. Agreement between methods doesn't show that they're right.", "quantities": [{"quantity": "the relaxation volume with the Fermi level tied to the conduction band's edge, in Å³", "methods_and_checks": ["Plane-wave PAW DFT, from supercells' stresses, with each method on its own lattice. Against measurements, and as a share of their mean size, HSE06 missed the volumes of 12 dopants in Si, Ge, GaAs and diamond by 20% on average, the pressure shifts of 16 levels in Si, Ge, GaAs and InP by 19%, and the traceless dipoles of 6 defects in Si and diamond by 26%, with every clear sign right. Most of those levels' shifts are largely the band's own. No other host was checked, and so no oxide or nitride."], "members": [{"member": "an interstitial Cu", "HSE06": 7.6, "DD-r²SCAN": 9.1, "r²SCAN": 8.9}, {"member": "an interstitial H", "HSE06": 3.2, "DD-r²SCAN": 4.7, "r²SCAN": 4.4}, {"member": "an interstitial Li", "note": "In the search this pair lay above its separated parts at every Fermi level, so it isn't bound, and would last only while they can't move.", "HSE06": 6.1, "DD-r²SCAN": 8.0, "r²SCAN": 7.6}], "agreement": {"margin": 0.7, "all methods": {"on_each_member's_sign": {"agree": 3, "disagree": 0}, "on_each_pair's_order": {"agree": 3, "disagree": 0}}, "DD-r²SCAN against HSE06": {"on_each_member's_sign": {"agree": 3, "disagree": 0}, "on_each_pair's_order": {"agree": 3, "disagree": 0}, "mean_difference": 1.63, "mean_absolute_difference_as_percent_of_the_mean_size": 29.0, "mean_absolute_difference_in_changes_between_members_as_percent_of_their_mean_size": 9.1}, "r²SCAN against HSE06": {"on_each_member's_sign": {"agree": 3, "disagree": 0}, "on_each_pair's_order": {"agree": 3, "disagree": 0}, "mean_difference": 1.33, "mean_absolute_difference_as_percent_of_the_mean_size": 23.7, "mean_absolute_difference_in_changes_between_members_as_percent_of_their_mean_size": 6.8}}}]}